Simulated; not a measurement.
{"material": "amorphous Si₇₉Al₂₁ oxynitride with 14% N", "family": "silicate, aluminate and oxynitride glasses", "design": {"Al": 21, "Mg": 0, "Sr": 0, "La": 0, "Y": 0, "Sc": 0, "Ta": 0, "Ti": 0, "nitrogen": 14}, "nominal_atomic_percent": {"Si": 28.51, "Al": 7.58, "O": 54.97, "N": 8.95}, "method": "One small cell of this glass, which a learned potential quenched from the melt. r²SCAN in the DFT code relaxed the atoms without spin, in a cell whose volume the potential had set, and HSE06 was run on the result. A gap lies between a cell's highest filled and lowest empty levels at Γ, so tail and defect states count. The formation energy is from the elements' crystals and O₂ and N₂ molecules, with no correction. The quench is many orders of magnitude faster than any real melt's, and the glass has no hydrogen or pores, so a deposited film may be denser or lighter. This composition may crystallise, unmix or lose nitrogen when it is really melted.", "check_against_measurements": "None of these values has been checked against measurements.", "atoms_in_the_cell": {"Al": 7, "N": 7, "O": 44, "Si": 22}, "shows_crystalline_order": false, "formation_energy_ev_per_atom": -2.618, "r2scan_gap_ev": 3.771, "hse06_gap_ev": 4.746, "relaxation": {"converged": true, "steps": 9, "energy_change_ev": -0.206, "largest_force_left_ev_per_angstrom": 0.035}, "structure_from_the_learned_potential": {"cubic_cell_side_angstrom": 10.278, "positions_angstrom": {"Al": [[0.769, 4.962, 7.354], [8.978, 6.452, 8.308], [1.463, 7.965, 8.158], [2.669, 6.896, 5.291], [5.327, 0.177, 7.533], [8.821, 1.35, 2.148], [5.989, 7.529, 6.08]], "N": [[0.127, 1.868, 1.325], [2.023, 3.696, 7.851], [9.706, 10.197, 2.985], [2.841, 2.758, 5.165], [8.533, 1.909, 3.913], [7.968, 10.042, 8.629], [5.49, 6.738, 7.687]], "O": [[1.523, 8.204, 5.263], [7.219, 7.128, 4.908], [5.887, 1.245, 9.145], [0.26, 6.975, 1.556], [7.886, 0.783, 0.59], [6.731, 8.683, 0.542], [1.079, 9.483, 7.443], [1.232, 3.793, 2.914], [4.674, 1.142, 3.895], [8.075, 4.727, 4.306], [3.013, 0.011, 5.648], [4.521, 7.524, 5.06], [4.409, 4.471, 6.589], [3.045, 6.328, 3.628], [0.548, 0.612, 5.32], [3.546, 2.133, 9.763], [2.96, 7.262, 7.549], [8.567, 10.024, 5.775], [8.352, 7.749, 7.362], [8.122, 6.392, 2.344], [6.359, 9.249, 6.644], [8.648, 6.377, 9.991], [5.534, 2.023, 1.395], [4.457, 7.534, 10.047], [9.508, 8.974, 0.36], [8.271, 2.562, 8.713], [0.424, 6.557, 7.955], [5.735, 5.835, 3.278], [1.507, 9.521, 1.583], [1.803, 3.895, 0.272], [4.885, 1.49, 6.552], [9.658, 4.482, 1.202], [6.229, 3.153, 3.74], [4.796, 8.072, 2.339], [3.765, 3.302, 2.716], [4.165, 4.632, 9.179], [6.605, 4.402, 8.12], [2.072, 1.294, 3.08], [7.659, 2.969, 6.164], [4.504, 10.084, 0.631], [4.33, 9.327, 8.286], [1.618, 8.046, 9.837], [1.899, 5.286, 5.911], [9.185, 4.735, 7.532]], "Si": [[7.311, 6.047, 3.71], [5.143, 5.091, 7.925], [7.911, 3.674, 7.569], [5.092, 8.571, 0.833], [4.748, 1.313, 0.155], [0.86, 0.57, 2.254], [2.869, 3.599, 9.348], [4.522, 6.914, 3.46], [7.642, 3.179, 4.534], [7.551, 1.275, 9.282], [9.382, 0.519, 4.554], [0.654, 3.484, 1.381], [4.3, 7.72, 8.419], [8.045, 9.394, 10.261], [1.516, 9.701, 5.905], [9.225, 6.055, 1.198], [2.876, 3.961, 6.368], [2.405, 2.851, 3.495], [0.698, 8.348, 0.805], [3.861, 1.335, 5.321], [5.084, 2.401, 2.931], [7.991, 9.274, 7.065]]}}, "structure_relaxed_by_dft": {"cubic_cell_side_angstrom": 10.278, "positions_angstrom": {"Al": [[0.816, 5.004, 7.344], [8.992, 6.458, 8.332], [1.477, 7.96, 8.215], [2.561, 6.857, 5.02], [5.314, 0.148, 7.521], [8.867, 1.364, 2.143], [5.897, 7.506, 6.058]], "N": [[0.162, 1.898, 1.342], [2.065, 3.734, 7.841], [9.723, 10.201, 2.966], [2.866, 2.758, 5.164], [8.538, 1.907, 3.909], [7.929, 10.067, 8.582], [5.487, 6.755, 7.707]], "O": [[1.52, 8.21, 5.194], [7.153, 7.079, 4.924], [5.88, 1.304, 9.157], [0.199, 7.044, 1.632], [7.912, 0.807, 0.547], [6.756, 8.704, 0.539], [1.073, 9.436, 7.433], [1.268, 3.806, 2.917], [4.655, 1.104, 3.92], [8.055, 4.707, 4.284], [3.016, 10.268, 5.718], [4.429, 7.405, 5.017], [4.431, 4.497, 6.58], [3.014, 6.353, 3.387], [0.549, 0.579, 5.297], [3.534, 2.152, 9.841], [2.963, 7.214, 7.737], [8.552, 9.989, 5.734], [8.354, 7.756, 7.402], [8.078, 6.412, 2.353], [6.334, 9.227, 6.609], [8.664, 6.358, 10.012], [5.574, 2.008, 1.442], [4.479, 7.53, 10.121], [9.515, 8.979, 0.266], [8.275, 2.586, 8.719], [0.42, 6.572, 7.937], [5.713, 5.797, 3.246], [1.528, 9.549, 1.548], [1.795, 3.953, 0.259], [4.889, 1.492, 6.567], [9.667, 4.518, 1.271], [6.189, 3.131, 3.813], [4.88, 8.118, 2.377], [3.772, 3.262, 2.701], [4.204, 4.606, 9.191], [6.623, 4.429, 8.098], [2.074, 1.288, 3.102], [7.668, 2.958, 6.171], [4.515, 10.102, 0.655], [4.354, 9.316, 8.325], [1.583, 7.979, 9.896], [1.924, 5.292, 5.852], [9.198, 4.744, 7.53]], "Si": [[7.277, 6.026, 3.708], [5.147, 5.108, 7.931], [7.927, 3.691, 7.563], [5.124, 8.599, 0.859], [4.769, 1.337, 0.19], [0.88, 0.575, 2.253], [2.876, 3.616, 9.367], [4.522, 6.888, 3.388], [7.636, 3.161, 4.538], [7.546, 1.294, 9.258], [9.383, 0.499, 4.533], [0.67, 3.523, 1.397], [4.303, 7.71, 8.496], [8.053, 9.423, 10.223], [1.502, 9.674, 5.902], [9.216, 6.086, 1.24], [2.911, 3.98, 6.348], [2.413, 2.839, 3.495], [0.68, 8.37, 0.834], [3.848, 1.312, 5.342], [5.081, 2.363, 2.968], [7.961, 9.253, 7.03]]}}, "run_times": ["a learned potential's quench at 7 K/ps in LAMMPS, 4 melts to a run, 4 runs (399 atoms): 4,101 to 4,841 s each on 4 vCPUs (AMD EPYC).", "a learned potential's quench of 6 small cells in LAMMPS (83 atoms): 372 s on 4 vCPUs (AMD EPYC).", "r²SCAN relaxation, 6 runs (78 to 83 atoms): 25 to 75 s each on 16 vCPUs (AMD EPYC, Intel Xeon).", "r²SCAN single point, 6 runs (78 to 83 atoms): 6 to 17 s each on 16 vCPUs (AMD EPYC, Intel Xeon).", "HSE06 single point, 6 runs (78 to 83 atoms): 13 to 30 s each on 16 vCPUs (AMD EPYC, Intel Xeon)."]}